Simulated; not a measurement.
{"property": "binding of a point defect to a dislocation", "host": "Ta", "host_structure": "bcc", "dislocation": "1/2⟨111⟩ edge dislocation", "burgers_vector": "1/2⟨111⟩, 2.84 Å long", "line": "⟨112⟩", "glide_plane": "{110}", "defect": "interstitial S", "series": ["Interstitials at the 1/2⟨111⟩ edge dislocation in Ta, by defect", "Interstitial S at the dislocations of Ta, by dislocation", "Interstitial S at the 1/2⟨111⟩ edge dislocation in bcc elements, by host"], "definition": "The defect's energy in the perfect crystal less that at its best place found at the core, each over the same cell without it, so that a positive value means attraction. The defect is defined by the atoms added and removed, and may take any shape.", "cell": "A periodic cell of 414 atoms, 8.0 Å long along the line, has two straight dislocations of opposite sign. Each lies 20 Å from the nearest other, and the cell was strained to cancel its mean normal stresses across the line, which leaves shear stresses of up to 0.3 GPa. One dislocation takes the defect.", "method": "Plane-wave PAW DFT in our DFT code, at 0 K, with no vibrations or spin–orbit coupling. Every run has a cutoff of 330 eV (the middle of its fade, and below the program's default for many elements), with our DFT code's larger frozen core for Ta, and Gaussian smearing of 0.25 eV. PBEsol relaxed the structures, at its own lattice. The values in r²SCAN and RPBE are single points on those, scaled to each one's own volume. Each supercell's energy follows our DFT code's search for lower electronic states, magnetic ones included. The reference is a perfect supercell of 216 atoms with the same length along the line. Forces are under 0.02 eV/Å, with the atoms over 11 Å across the line from the defect held, on a 1×1×2 k-mesh that is shifted by a quarter step. Half-shifted meshes of 2×2×8 and 3×3×8 in the two cells, run from the same moments with no new search, change PBEsol's binding by -0.13 eV, which is added to each method's value. They also decide between places within 0.08 eV.", "search": "At the core the learned potential PET-MAD made 88 relaxations, from unlike hollows and other places and from random leaps. DFT relaxed 4 structures: the lowest of those. The perfect crystal was searched likewise, with 1 in DFT.", "known_errors": "This kind of calculation narrowly missed its check against measurements. r²SCAN gave 9 of 13 bindings within a factor of 1.5 (median error 18%), while H in Al, N in Fe, O in Ta and Ag in Al were 36 to 70% too weak. Differences between like cases had 13 of 16 signs right, but a median error of 53%, where 50% was allowed. That covers only the hosts Al, Fe, Ni, Cu, Ag, Ta and W. In a test with embedded-atom potentials, this cell bound a vacancy 8% more strongly in W and 2% more strongly in Fe than a cell over twice as wide. In 5 DFT repeats, a line at least half as long again changed the binding by 0.015 eV (3%) on average. In 11 random cases, a search twice as wide and from another seed changed none by over 0.03 eV (3%). On nine bindings in Al, Cu, Mo and W, eight of them in smaller cells, r²SCAN in VASP differed by 0.012 eV (2%) on average, and by at most 0.035 eV (9%). On 27 in Al, Nb and Ta it differed by 0.029 eV (4%) on average, and most for Fe, whose moments differed too: by 0.12 eV (14%) in Ta, and by 0.23 eV in Nb, where our DFT code found no binding. In 58 tests of r²SCAN, PBEsol and RPBE on small cells, these settings gave forces within 0.5% of those at 600 eV with the default cores.", "binding_energy_eV": {"PBEsol": 1.57, "r²SCAN": 1.4, "RPBE": 1.37}, "agreement": "All find attraction. They span 0.20 eV, or 14% of their mean size.", "by_place": {"about": "PBEsol's binding at each unlike place that it relaxed, on the relaxations' mesh, plus the finer meshes' change of the best place's binding. So the other rows can be 0.1 eV off.", "columns": ["x from the core's middle (Å)", "y", "the clean site's volume (% over the crystal's)", "nearest atoms", "binding (eV)"], "rows": [[0.4, 1.4, 4.9, "7 Ta at 2.32–2.71 Å", 1.57], [0.0, 1.0, 3.7, "8 Ta at 2.35–2.86 Å", 1.57], [0.1, 1.3, 3.7, "7 Ta at 2.34–2.74 Å", 1.55], [1.9, 1.1, 3.1, "6 Ta at 2.33–2.61 Å", 1.55]]}, "structures_in_PBEsol": {"about": "Of the main states. Atoms are given in Å from the guest, with z along the line, and at the core y normal to {110}. The crystal's nearest neighbours are 2.84 Å apart. An interstitial's clean site is the six nearest atoms of the clean cell. A Löwdin charge depends on its basis, and suits only a comparison of the two places.", "clean_core": {"atoms_unlike_the_crystal's_by_common_neighbour_analysis_in_8.04_ang_of_line": {"other": 13}}, "at_the_core": {"ang_from_the_core's_middle": 1.5, "side": "away from the extra half-plane (stretched)", "clean_site's_Voronoi_volume_percent_over_the_crystal's": 4.9, "nearest_atoms": "7 Ta at 2.32–2.71 Å", "host_atoms_that_moved_over_0.3_bonds": 0, "Lowdin_charge_e": 0.13, "moment_added_to_the_cell_muB": 0.0, "atoms": ["S 0.00 0.00 0.00", "Ta -1.45 0.34 1.79", "Ta 1.61 0.37 -1.65", "Ta 1.31 -2.15 0.12", "Ta 0.04 2.53 0.02", "Ta -1.34 -2.17 0.01", "Ta -2.22 0.37 -1.29", "Ta 2.31 0.41 1.35", "Ta 0.42 -2.15 -2.59", "Ta -0.48 -2.16 2.77", "Ta -0.95 2.59 -2.65", "Ta 1.05 2.61 2.68", "Ta 0.17 0.33 -3.98", "Ta -3.01 2.65 0.06", "Ta -2.17 -2.07 -2.72", "Ta 2.12 -2.03 2.79", "Ta 3.09 2.68 -0.01"]}, "in_the_perfect_crystal": {"nearest_atoms": "6 Ta at 2.22–2.38 Å", "host_atoms_that_moved_over_0.3_bonds": 0, "Lowdin_charge_e": 0.29, "moment_added_to_the_cell_muB": 0.0, "atoms": ["S 0.00 0.00 0.00", "Ta -1.28 -1.57 -0.91", "Ta 1.28 1.57 0.91", "Ta 0.00 -1.21 2.05", "Ta 0.00 1.21 -2.05", "Ta -1.94 1.20 0.68", "Ta 1.94 -1.20 -0.68", "Ta -0.94 1.19 3.34", "Ta 0.94 -1.19 -3.34", "Ta -2.88 -1.19 1.96", "Ta 2.88 1.19 -1.96", "Ta 2.87 -1.15 2.04", "Ta -2.87 1.15 -2.04", "Ta 0.94 -3.52 0.65", "Ta -0.94 3.52 -0.65", "Ta 3.93 1.18 0.70", "Ta -3.93 -1.18 -0.70", "Ta 0.01 -3.61 -2.08", "Ta -0.01 3.61 2.08", "Ta -1.96 -3.62 0.69", "Ta 1.96 3.62 -0.69", "Ta 1.95 1.19 3.49", "Ta -1.95 -1.19 -3.49"]}}, "run_times": ["PBEsol relaxation of the host alone in the dipole's cell, with a search for lower electronic states, in our DFT code (414 atoms): 88 s on one H200.", "a search of a defect's sites and shapes, with the learned potential PET-MAD, 2 runs (216 to 414 atoms): 320 to 433 s each on 16 vCPUs (AMD EPYC).", "PBEsol relaxation of the defect in the dipole's cell, with a search for lower electronic states, in our DFT code, 4 runs (415 atoms): 84 to 89 s each on one H100.", "PBEsol single point of the host alone in the dipole's cell, on a finer mesh, in our DFT code (414 atoms): 34 s on one H100.", "PBEsol single point of the defect in the dipole's cell, on a finer mesh, in our DFT code, 3 runs (415 atoms): 33 to 35 s each on one H100.", "r²SCAN single point of the defect in the dipole's cell, with a search for lower electronic states, in our DFT code (415 atoms): 121 s on one H100.", "r²SCAN single point of the host alone in the dipole's cell, with a search for lower electronic states, in our DFT code (414 atoms): 118 s on one H100.", "RPBE single point of the defect in the dipole's cell, with a search for lower electronic states, in our DFT code (415 atoms): 67 s on one H100.", "RPBE single point of the host alone in the dipole's cell, with a search for lower electronic states, in our DFT code (414 atoms): 64 s on one H200.", "PBEsol relaxation of the host alone in the perfect supercell, with a search for lower electronic states, in our DFT code (216 atoms): 687 s on 16 vCPUs (AMD EPYC).", "PBEsol relaxation of the defect in the perfect supercell, with a search for lower electronic states, in our DFT code (217 atoms): 28 s on one H100.", "PBEsol single point of the host alone in the perfect supercell, on a finer mesh, in our DFT code (216 atoms): 20 s on one H200.", "PBEsol single point of the defect in the perfect supercell, on a finer mesh, in our DFT code (217 atoms): 21 s on one H100.", "r²SCAN single point of the defect in the perfect supercell, with a search for lower electronic states, in our DFT code (217 atoms): 41 s on one H100.", "r²SCAN single point of the host alone in the perfect supercell, with a search for lower electronic states, in our DFT code (216 atoms): 1,145 s on 16 vCPUs (AMD EPYC).", "RPBE single point of the defect in the perfect supercell, with a search for lower electronic states, in our DFT code (217 atoms): 25 s on one H100.", "RPBE single point of the host alone in the perfect supercell, with a search for lower electronic states, in our DFT code (216 atoms): 814 s on 16 vCPUs (AMD EPYC)."]}